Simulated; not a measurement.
{"what": "One Ar atom of 15 eV hits bare TiN(100), along the normal, as an ion from a plasma would", "aimed_at": "a point 0.1 Å from the highest atom, which is N", "series": "Other records change one of the energy, the projectile, the angle, the aim and the surface.", "method": "Born–Oppenheimer dynamics on r²SCAN forces from plane-wave PAW DFT in VASP, at a cutoff of 400 eV, with the PAW files Ti_sv_GW, N_GW_new and Ar_GW, the Γ point, Gaussian smearing of 0.2 eV and no dipole correction. Our script moved the atoms by velocity Verlet, with a varying time step. The slab was relaxed in r²SCAN, to forces of 0.03 eV/Å, and starts at rest, with no thermal or zero-point motion. The Ar arrives as a neutral atom with 15 eV far from the surface, and stands for an ion that has been neutralised on its way in. The atoms at the slab's back are on weak springs, with friction and a mass of at least 16 daltons, so that they take up the shock as a deep solid would. Atoms over 5.3 Å to the side of the first contact have a weaker friction, which takes up what would have spread sideways, unless the projectile has touched them or they're off their sites. Spin-polarised states are tried as atoms come loose, but only for H and for those with two or more unpaired electrons when free, and not always for fast ones, which can be taken out from 1 Å beyond a bond's length. If a trial's state is lower, and the atom or group that gains the moment is loose, that gets the difference back as motion, having been pulled back by too high a state. Otherwise the difference is lost. Whatever comes clear of the slab is taken out of the cell, and its energy is corrected for the rest of its way by calculating it and the slab apart. The run ends 60 fs after the last atom had 1 eV or was on its way out, or at a limit of time or steps. It goes on for up to 510 fs after the hardest collision while a halogen, or a projectile heavier than He, is driven in and most of the energy is potential, since it may then rebound. If a bond has changed, an atom other than H is over 2 Å from its place, or the slab has gained or lost an atom, it's then relaxed with its back held, which is a sudden quench.", "surface": "The slab was cut from the bulk crystal, with 4 atomic layers. The lowest 2 are held at the bulk's places. For this impact it was repeated sideways, to 2.5 times the area and thickened by 2.1 Å of its crystal. The cell is Ti₁₀₀N₁₀₀, over 178 Å², and 8.5 Å thick. Here only 40 atoms count as its back, and the rest are free.", "known_errors": "This is one trajectory, and no yield or mean. The first collision changes smoothly with the aim and the energy, but what leaves and what damage stays can change wholly with a shift of a few tenths of an Å, as a real surface's vibrations would bring. The surface is undamaged, where one under a plasma is soon disordered. The electrons stay in their ground state, so an ion's neutralisation energy and any heating of the electrons are left out. The usual cells' sizes and frictions were tested with the learned potential NEP89 and a ZBL repulsion, on 780 impacts of Ar at 25 to 75 eV on 13 surfaces, against cells of about 800 to 1,500 atoms, which for the amorphous ones were wider but no deeper. The projectile's fate was the same in 97%, and the energy that it kept differed by a mean 0.4% of the impact's. Where either cell lost an atom off its top, both lost as many in about 70%. The counts of broken bonds differed by 28% of their mean. This sort of impact hasn't been checked against measurements.", "depths": "Depths count down from the host's top, which is the highest atom of its own elements in the slab at rest, outside any loose molecule, and are negative above that. Bonds are judged by distance.", "first_atoms_near_the_line_of_flight_in_r²SCAN": [{"atom": "N", "depth_Å": 0.0, "off_the_line_by_Å": 0.1, "bonded_to": "5 Ti", "its_shortest_bond_Å": 2.12, "Bader_charge_e": -1.77}, {"atom": "Ti", "depth_Å": 2.18, "off_the_line_by_Å": 0.1, "bonded_to": "6 N", "its_shortest_bond_Å": 2.11, "Bader_charge_e": 1.76}, {"atom": "N", "depth_Å": 4.28, "off_the_line_by_Å": 0.1, "bonded_to": "6 Ti", "its_shortest_bond_Å": 2.1, "Bader_charge_e": -1.83}, {"atom": "Ti", "depth_Å": 6.38, "off_the_line_by_Å": 0.1, "bonded_to": "6 N", "its_shortest_bond_Å": 2.07, "Bader_charge_e": 1.81}], "outcome_in_r²SCAN": "The Ar is reflected, and keeps 4.85 eV (32.3% of its energy). Nothing else leaves within 204 fs. No bond is left broken or new.", "the_trajectory_in_r²SCAN": {"fs": 204, "steps": 86, "the_projectile's_greatest_depth_Å": -1.02, "its_closest_approaches_Å": {"N": 1.77, "Ti": 2.39}, "what_came_clear": [{"what": "Ar", "through": "the top", "clear_after_fs": 123, "kinetic_energy_far_away_eV": 4.85, "degrees_from_the_normal": 13, "turned_by_degrees": 167, "cost_of_the_rest_of_its_way_when_taken_out_eV": 0.02}], "greatest_kinetic_energy_of_one_of_the_slab's_atoms_eV": {"Ti": {"in_the_trajectory": 3.4, "from_a_head-on_collision_of_two_free_atoms": 14.88}, "N": {"in_the_trajectory": 3.3, "from_a_head-on_collision_of_two_free_atoms": 11.53}}, "where_the_energy_is_at_the_end_eV": {"the_motion_of_all_that_left": 4.85, "the_motion_of_all_that_stayed": 3.28, "potential_energy": 4.91, "taken_up_by_friction": 2.07, "lost_by_the_total's_error": -0.11}, "some_steps": {"columns": ["fs", "the projectile's depth, Å", "its kinetic energy, eV", "its nearest atom, Å", "the slab's kinetic energy, eV", "the potential energy, eV"], "rows": [[1.3, -3.59, 15.02, "N 3.59", 0.0, -0.03], [8.9, -2.94, 14.87, "N 2.94", 0.0, 0.08], [16.7, -2.29, 13.8, "N 2.32", 0.04, 1.13], [25.2, -1.65, 8.53, "N 1.87", 1.35, 5.11], [44.6, -1.02, 0.05, "N 1.78", 4.87, 10.13], [47.2, -1.03, 0.24, "N 1.77", 4.41, 10.44], [67.3, -1.68, 4.18, "Ti 2.86", 2.15, 8.76], [81.2, -2.31, 4.67, "Ti 3.31", 4.26, 6.08], [93.8, -2.89, 4.78, "N 3.33", 5.95, 4.11], [107.2, -3.52, 4.84, "N 3.33", 5.1, 4.76], [120.3, -4.14, 4.86, "N 3.71", 4.83, 4.83], [161.9, null, null, null, 4.39, 4.53], [204.0, null, null, null, 3.28, 4.91]]}}, "the_hardest_collision": {"about": "The step with the greatest force on the projectile, before anything had left. Its potential energy counts from the slab at rest and the projectile far away, and is a single point in each method on r²SCAN's structures. ", "fs": 44.6, "depth_Å": -1.02, "nearest_atom": "N", "distance_Å": 1.78, "r²SCAN_force_eV_per_Å": 16.2, "the_projectile's_kinetic_energy_eV": 0.05, "potential_energy_eV": {"r²SCAN": 10.09, "r²SCAN+rVV10": 9.86, "PBEsol": 9.3, "RPBE": 10.63}, "the_methods'_spread": "1.33 eV, which is 9% of the impact's energy", "potential_energy_in_tests_eV": {"r²SCAN with a cutoff of 600 eV": 10.06}}, "starting_structure": {"about": "36 atoms at and beneath the first contact, relaxed in r²SCAN. All places are in Cartesian Å, with x and y from the aim, and z from the host's top. The line of flight crosses x = y = 0 at z = -0.02.", "cell": [[12.673, 4.224, 0.0], [-4.224, 12.673, 0.0], [0.0, 0.0, 22.5]], "atoms": ["N -0.09 -0.03 0.00", "N 2.02 2.08 0.00", "N 2.02 -2.15 0.00", "N -2.20 2.08 0.00", "N -2.20 -2.15 0.00", "N 4.13 -0.03 0.00", "N -0.09 4.19 0.00", "N -0.09 -4.26 0.00", "N -4.32 -0.03 0.00", "Ti 2.02 -0.03 -0.18", "Ti -0.09 2.08 -0.18", "Ti -0.09 -2.15 -0.18", "Ti -2.20 -0.03 -0.18", "Ti 4.13 2.08 -0.18", "Ti 2.02 4.19 -0.18", "Ti 4.13 -2.15 -0.18", "Ti 2.02 -4.26 -0.18", "Ti -2.20 4.19 -0.18", "N 2.02 -0.03 -2.16", "N -0.09 2.08 -2.16", "N -0.09 -2.15 -2.16", "N -2.20 -0.03 -2.16", "Ti -0.09 -0.03 -2.18", "Ti 2.02 2.08 -2.18", "Ti 2.02 -2.15 -2.18", "Ti -2.20 2.08 -2.18", "Ti -2.20 -2.15 -2.18", "Ti 4.13 -0.03 -2.18", "Ti -0.09 4.19 -2.18", "Ti -0.09 -4.26 -2.18", "Ti -4.32 -0.03 -2.18", "Ti 2.02 -0.03 -4.26", "Ti -0.09 2.08 -4.26", "Ti -0.09 -2.15 -4.26", "Ti -2.20 -0.03 -4.26", "N -0.09 -0.03 -4.28"]}, "run_times": ["r²SCAN relaxation in VASP, 2 runs (200 atoms): 3,911 to 8,617 s each on 32 vCPUs (AMD EPYC).", "single points of a free atom or molecule in VASP, in several spin states (r²SCAN), 2 runs (1 atoms): 32 to 34 s each on 16 vCPUs (AMD EPYC, Intel Xeon).", "a leg of a r²SCAN trajectory in VASP, 3 runs (201 atoms): 11,254 to 12,354 s each on 32 vCPUs (Intel Xeon).", "single points in VASP (r²SCAN, r²SCAN+rVV10, PBEsol, RPBE), 2 runs (200 to 201 atoms): 2,329 to 2,827 s each on 32 vCPUs (AMD EPYC).", "single points of a free atom or molecule in VASP, in several spin states (r²SCAN, r²SCAN+rVV10, PBEsol, RPBE) (1 atoms): 54 s on 16 vCPUs (AMD EPYC).", "r²SCAN single point in VASP, with Bader's charges by critic2 (200 atoms): 1,158 s on 32 vCPUs (AMD EPYC).", "single point in VASP (r²SCAN), 2 runs (200 to 201 atoms): 2,185 to 4,194 s each on 32 vCPUs (AMD EPYC, Intel Xeon)."]}